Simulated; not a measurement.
{"formula": "Ba3Sc4O9", "space_group": "R-3", "property": "orbital make-up of the electronic states", "method": {"name": "r²SCAN, with Löwdin's projections of the states", "program": "our DFT code", "known_error": "In our tests on 61 crystals, our DFT code and VASP agreed within 0.05 eV on a centre and 1 point on a share nine times in ten, but another choice of orbitals often changes a share by 10 to 60% of itself, and typically moves a centre by 0.1 eV, or by 0.3 for an early metal's d and 0.7 for a metal's p."}, "notes": ["Our DFT code projects the states on free atoms' orbitals, made orthogonal by Löwdin's method, and our own script averages over energy, so counts and shares are approximate.", "A shell's centre is the mean energy of the middle 80% of its filled states, over all its element's atoms, and its marks are the means around their 10% and 90% points. Its count includes its share of the bonds, so a formally empty shell has one too.", "What a shell has below the lowest energy that is counted, as in the 2s bands of N, O and F, is left out, so its count can be short.", "Energies are from the valence-band top, and states are counted down to −12 eV, or −17 for Ba 5p. A shell may have gaps between its marks, so its centre is a mean and needn't be a level. Weight in a distant band can pull a mark far out, and the centre too.", "The shares of the highest filled and the lowest empty state are means over any states that are degenerate with them. Those within 0.3 eV can differ, since a flatter band nearby can outweigh that state.", "The rest of the states lies in shells that aren't named, such as most elements' outer s, or in no orbital, as between the atoms. Most metals' empty p shells aren't projected on, so their neighbours' counts and shares take in part of that weight.", "The empty d shell of Ba is projected on for the shares, and not for the counts.", "The d shells of Ba and Sc are wide enough to take in part of the neighbours' states, so their weight in the filled states can be too high.", "These states are calculated without spin–orbit coupling, which would split Ba 5p.", "The remaining notes are on the crystal's structure and ground state.", "The gap in r²SCAN is typically 20 to 30% too narrow, by our tests."], "structure": {"cell": {"a": 5.791, "c": 23.806}, "sites": [["Ba", "3a", 0, 0, 0], ["Ba", "6c", 0, 0, 0.4213], ["Sc", "6c", 0, 0, 0.1577], ["Sc", "6c", 0, 0, 0.2821], ["O", "9e", 0.5, 0, 0], ["O", "18f", 0.011, 0.4824, 0.4438]], "relaxed_in": "r²SCAN", "starting_structure": "a guess, made by putting other elements into another crystal's structure, and relaxing or resizing it with learned potentials"}, "values": {"filled_shells": {"Ba 5p": {"electrons_per_atom": 5.9, "centre_eV": -10.82, "lower_mark_eV": -11.3, "upper_mark_eV": -9.9}, "Sc 3d": {"electrons_per_atom": 1.3, "centre_eV": -2.15, "lower_mark_eV": -3.3, "upper_mark_eV": -1.0}, "O 2p": {"electrons_per_atom": 5.1, "centre_eV": -1.59, "lower_mark_eV": -2.9, "upper_mark_eV": -0.4}}, "shares_within_0.3_eV_of_the_valence_band_top_percent": {"O 2p": 94, "Sc 3d": 2, "Ba 5d": 2, "the rest": 2}, "shares_within_0.3_eV_of_the_conduction_band_bottom_percent": {"Sc 3d": 45, "Ba 5d": 36, "O 2p": 7, "the rest": 13}, "shares_of_the_highest_filled_state_percent": {"O 2p": 98, "the rest": 1}, "shares_of_the_lowest_empty_state_percent": {"Sc 3d": 43, "Ba 5d": 38, "O 2p": 4, "the rest": 15}}, "ground_state": {"method": "r²SCAN", "program": "our DFT code", "energy_above_hull_meV_per_atom": 0, "magnetic_order": "none"}, "notes_on_the_results": {"notes": ["The highest energy at which Ba 5p holds most of the states is −10.33 eV, and the next band begins 6.75 eV above that."]}, "run_times": {"this_property": ["Our DFT code, r²SCAN single point with density of states, 2 runs (16 atoms, 5×5×5 k-mesh, 12×12×12 k-mesh for the density of states): 31 to 33 s each on 16 vCPUs (AMD EPYC).", "Of these, the runs added for the analysis of the shells (methods run: r²SCAN) used 8.3 vCPU-minutes.", "Of these, the runs added for the analysis of the band edges (methods run: r²SCAN) used 8.8 vCPU-minutes.", "A calculation may also rest on runs that weren't added for it."]}}